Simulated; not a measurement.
{"film": "amorphous In–Ga oxide (In:Ga = 2:1)", "defect": "one added F", "series": "Added F atoms in amorphous In–Ga oxide (In:Ga = 2:1), from site to site", "method": "Plane-wave PAW DFT in our DFT code, at the one k-point (¼, ¼, ¼) and at the film's own fixed lattice. r²SCAN found the structures, with the middle of a smooth cutoff at 330 eV in the searches and then at 540 eV. HSE06, DD-PBE0 and HISS are single points at those structures, at 510 eV. DD-PBE0 has 1/ε∞ = 0.259 of exact exchange, by the film's calculated ε∞, and HISS is a double range-separated hybrid. An even number of electrons was relaxed without spin, and then tested for a lower magnetic state in r²SCAN, but not in the hybrids. \"HSE06, relaxed\" is no single point, but has each structure converged again in HSE06. At each charge DFT relaxed starting structures about the site. Where a first round of those gave a form of the wanted sort, with an even number of electrons, a learned potential proposed more. The lowest form of that sort was taken, which needn't be the lowest in the cell. Where hops were searched, it then settled, step by step, into any lower minimum that it reaches with its charge kept, either over less than 0.2 eV or, if that minimum is no hop away, by a way no higher than its lowest hop. The film wasn't annealed about it. Only the ion F⁻ was searched, between the film's atoms or in the place of an O that it pushes out. The first starts lay within about 3.5 Å of the chosen O, and were followed wherever they relaxed to. A hop moves the defect by over 1.5 Å, or changes which anions are bonded to each other. It keeps its charge all the way, and in r²SCAN has a barrier back of at least 0.15 eV. Ways on which the charge leaves for a band weren't aimed at, and don't count. A move of under 2.5 Å counts only if the ion both loses a metal and gains one. Changing places with an O was hardly searched. A hop may only cross the void that it's in, and leaving that can take several times as much, so the lowest doesn't show how mobile it is. A hop's barrier is r²SCAN's highest saddle over the start, with no zero-point energy or correction for images. Where it has several, those within 0.1 eV of that one were tested too, and some lower ones, as where its prefactor is large. Its rate adds the waiting time over any of them that lengthens the wait by a quarter or more in some method. An untested one may still be the slowest. A rate is along that one way, and counts no time in any minimum but the start. A hop's end may fall further. A single hop may be undone, so these aren't the activation energies of diffusion. Climbing-image nudged elastic bands (NEBs) ran towards the likeliest neighbouring minima. A saddle was sought at each hump, and any that converged was relaxed down both sides, until saddles, or NEBs with no hump, joined the two ends, or a few rounds had run. The lowest hops found are given, with each sort of end in turn. Rates are from harmonic transition-state theory with quantum modes and no thermal expansion, times Skodje and Truhlar's tunnelling factor for a parabolic barrier. A prefactor is one saddle's rate divided by exp(−barrier/kT), so it includes the zero-point energy, which the barrier leaves out. Every method's rate has r²SCAN's prefactor, in which any other mode within 15 cm⁻¹ of zero counts as 15. The modes are the whole cell's, at the lower cutoff. Structures and charges are r²SCAN's. A way that was still unjoined after a few rounds of NEBs was dropped, unless those put it under every joined hop, in which case more were run. In, Ga and Zn count as bonded to O, F or N within 2.65, 2.35 and 2.5 Å, and to Cl within 0.35 more. Two anions are bonded within 2.1 Å, or 2.3 with Cl. A metal's count of O leaves out an added O₂. Its bond to O is broken or made if it passes that length by 0.15 Å on both sides.", "film's_making": "The film is modelled by 8 cubic, periodic and stoichiometric cells of 180 atoms, with no surface and no hydrogen of their own. A learned potential cooled each from a melt, at 10 K/ps from 1,900 to 700 K, at no pressure. r²SCAN relaxed the cells to zero pressure, though a cube keeps a shear stress of about 1 GPa, and aged them: it put a vacancy (neutral, and +2) or a proton at each O, or a hydride beside each metal atom, relaxed, undid that and relaxed again, and kept any form that was over 0.04 eV lower with no O–O or metal–metal bond. A wider search can still find lower ones. A sputtered or ALD film isn't made so, and its structure may differ.", "known_errors": "At 14 sites of seven such defects in two compositions, r²SCAN's search was repeated with about twice the starts and paths. Two, of F and Cl in an O's place, found lower starts and hadn't ended. Of the others' 14 lowest barriers, eight stayed within 0.05 eV, and six fell, by 3 to 23%, so a lower hop is often missed. Converged again in cells four times as large, in r²SCAN at the lower cutoff, 13 barriers moved by 0.06 eV (root mean square; 4% of their mean), and one of them by about 20%. Another, which moves 26 atoms, didn't converge there. At the same structures, 94 r²SCAN barriers, none of them O₂'s, differed in VASP by 0.05 eV (root mean square; 4% of their mean), and the oxide ion's by 9%. Against the RPA at the same structures, 131 barriers of F, Cl, N₂ and the oxide ion differed by 8% in r²SCAN, 4% in HSE06, 5% in DD-PBE0 and 14% in HISS (root mean squares, over their mean of 1.3 eV). These defects' prefactors weren't tested, and nor was the harmonic approximation.", "lab_check": "We know of no measured barrier or rate that is surely this defect's, so these values are unchecked.", "cell": {"atoms": "In48 Ga24 O108", "side_Å": 13.19, "film's_density_g/cm³": 6.44}, "site": "cell 3, site 81, an O that was chosen at random, apart from its cell's others", "charges": [{"charge": "−1", "start": {"it_is": "a fluoride ion", "its_anions": [{"atom": "F", "its_metals_(and_how_many_O_each_has)": "Ga at 2.05 Å (4 O), In at 2.17 Å (5 O), In at 2.59 Å (5 O)", "Bader_charge_e": -0.81}]}, "search": "21 relaxations at neighbouring places, 25 NEBs and 33 saddles, some of which may be the same", "hops": [{"hop": "F moves to another place", "its_move_Å": 4.19, "its_metals": {"kept": "none", "lost": "In2Ga", "gained": "InGa"}, "saddles_on_the_way": 1, "film's_change": {"furthest_move": "F by 4.19 Å", "move_over_0.5_Å": "1 F and 1 O", "bonds_broken": "1 In–O"}, "saddle": {"its_unstable_mode_moves_most": "F", "its_anions": [{"atom": "F", "its_metals_(and_how_many_O_each_has)": "Ga at 1.91 Å (4 O), In at 2.49 Å (5 O)", "Bader_charge_e": -0.81}], "atoms_within_3.5_Å_of_the_moving_F_xyz": "F 0.00 0.00 0.00; Ga -0.13 1.07 1.57; O 0.84 2.20 0.35; O 1.29 -1.51 -1.46; In 0.19 1.89 -1.61; O -1.79 0.20 1.77; O -1.73 -1.82 -0.91; In -1.63 -1.85 1.25; In 2.11 -1.98 0.40; O 0.35 -2.55 1.42; O -1.62 1.25 -2.36; Ga -0.26 -2.32 -2.08; O 0.99 0.66 2.95; O 1.18 0.67 -3.10; Ga 2.59 -0.42 -2.27; In -2.79 -0.44 -2.02", "imaginary_wavenumber_cm⁻¹": 119}, "end": {"it_is": "a fluoride ion", "its_anions": [{"atom": "F", "its_metals_(and_how_many_O_each_has)": "Ga at 1.95 Å (4 O), In at 2.10 Å (5 O)", "Bader_charge_e": -0.81}]}, "end_over_the_start_eV": {"r²SCAN": 0.34, "HSE06": 0.23, "DD-PBE0": 0.23, "HISS": 0.15, "HSE06, relaxed": 0.24}, "barrier_eV": {"r²SCAN": 1.16, "HSE06": 1.17, "DD-PBE0": 1.18, "HISS": 1.32, "HSE06, relaxed": 1.16}, "barrier's_range_across_methods": {"eV": 0.17, "percent_of_their_mean": 14}, "repeats": [{"method": "Exact exchange with RPA correlation in our DFT code, on r²SCAN's orbitals, with a screening cutoff of 200 eV and at the same k-point and structures. The program warns of so coarse a mesh, but in one InGaZnO₄ cell a 2×2×2 one moved a level and two barriers of vacancies or H by under 0.01 eV (about 1% of a barrier).", "barrier_eV": 1.18}], "zero-point_change_eV": -0.02, "rates": {"100 °C": {"prefactor_THz": 3.7, "log10_of_the_rate_per_second": {"r²SCAN": -3.1, "HSE06": -3.2, "DD-PBE0": -3.4, "HISS": -5.3, "HSE06, relaxed": -3.1}, "range_in_decades": 2.2}, "250 °C": {"prefactor_THz": 3.5, "log10_of_the_rate_per_second": {"r²SCAN": 1.4, "HSE06": 1.3, "DD-PBE0": 1.1, "HISS": -0.2, "HSE06, relaxed": 1.4}, "range_in_decades": 1.6}, "400 °C": {"prefactor_THz": 3.4, "log10_of_the_rate_per_second": {"r²SCAN": 3.9, "HSE06": 3.8, "DD-PBE0": 3.7, "HISS": 2.6, "HSE06, relaxed": 3.8}, "range_in_decades": 1.2}}}, {"hop": "F moves to another place", "its_move_Å": 3.04, "its_metals": {"kept": "Ga", "lost": "In2", "gained": "Ga3"}, "saddles_on_the_way": 1, "film's_change": {"furthest_move": "F by 3.04 Å", "move_over_0.5_Å": "1 F and 2 O", "bonds_broken": "1 In–O and 1 Ga–O", "bonds_made": "2 In–O"}, "saddle": {"its_unstable_mode_moves_most": "F", "its_anions": [{"atom": "F", "its_metals_(and_how_many_O_each_has)": "Ga at 2.05 Å (5 O), Ga at 2.08 Å (4 O), In at 2.44 Å (5 O)", "Bader_charge_e": -0.82}], "atoms_within_3.5_Å_of_the_moving_F_xyz": "F 0.00 0.00 0.00; Ga -0.38 -1.24 -1.59; Ga -0.60 0.61 1.90; In 1.89 -1.48 0.47; O 1.73 -0.22 -1.74; O 1.28 0.78 1.97; Ga 0.65 1.60 -1.82; O -2.11 1.07 1.01; O 0.32 -2.52 -0.42; O -0.66 0.34 -2.58; Ga -2.70 0.35 -0.53; O -2.18 -1.38 -1.07; O -1.43 -1.04 2.32; O 1.67 2.52 -0.63", "imaginary_wavenumber_cm⁻¹": 69}, "end": {"it_is": "a fluoride ion", "its_anions": [{"atom": "F", "its_metals_(and_how_many_O_each_has)": "Ga at 2.12 Å (5 O), Ga at 2.18 Å (4 O), Ga at 2.22 Å (4 O), Ga at 2.23 Å (5 O)", "Bader_charge_e": -0.82}]}, "end_over_the_start_eV": {"r²SCAN": 1.2, "HSE06": 1.22, "DD-PBE0": 1.23, "HISS": 1.38, "HSE06, relaxed": 1.22}, "barrier_eV": {"r²SCAN": 1.38, "HSE06": 1.36, "DD-PBE0": 1.37, "HISS": 1.43, "HSE06, relaxed": 1.37}, "barrier's_range_across_methods": {"eV": 0.07, "percent_of_their_mean": 5}, "zero-point_change_eV": 0.01, "rates": {"100 °C": {"prefactor_THz": 1.7, "log10_of_the_rate_per_second": {"r²SCAN": -6.4, "HSE06": -6.2, "DD-PBE0": -6.3, "HISS": -7.2, "HSE06, relaxed": -6.3}, "range_in_decades": 1.0}, "250 °C": {"prefactor_THz": 1.8, "log10_of_the_rate_per_second": {"r²SCAN": -1.0, "HSE06": -0.9, "DD-PBE0": -0.9, "HISS": -1.6, "HSE06, relaxed": -0.9}, "range_in_decades": 0.7}, "400 °C": {"prefactor_THz": 1.8, "log10_of_the_rate_per_second": {"r²SCAN": 1.9, "HSE06": 2.1, "DD-PBE0": 2.0, "HISS": 1.5, "HSE06, relaxed": 2.0}, "range_in_decades": 0.5}}}], "barriers_of_the_other_hops_that_were_found,_in_r²SCAN_at_the_lower_cutoff_eV": [1.79, 1.8, 1.81, 1.82, 2.08, 2.13, 2.16]}], "note_on_the_runs": "A run of rough relaxations has up to four, with the time of all and the steps of the longest.", "run_times": ["rough r²SCAN relaxations of a search, in our DFT code, 6 runs (181 atoms): 237 to 813 s each on 4 vCPUs (AMD EPYC, Intel Xeon).", "rough r²SCAN bands, with their saddles and descents, in our DFT code, 25 runs (181 atoms): 372 to 4,647 s each on 4 vCPUs (AMD EPYC, Intel Xeon).", "r²SCAN saddle search and single point, in our DFT code, 2 runs (181 atoms): 247 s each on 8 vCPUs (AMD EPYC).", "single points in HSE06, DD-PBE0, HISS, with the search for lower states, in our DFT code, 4 runs (181 atoms): 39 to 55 s each on one H100.", "HSE06 saddle search and single point, in our DFT code, 2 runs (181 atoms): 34 to 40 s each on one H100.", "r²SCAN relaxation and single point, in our DFT code, 2 runs (181 atoms): 212 to 213 s each on 8 vCPUs (AMD EPYC).", "HSE06 relaxation and single point, in our DFT code, 2 runs (181 atoms): 26 to 29 s each on one H100.", "the whole cell's rough r²SCAN force constants, by finite differences, in our DFT code, 3 runs (181 atoms): 236 to 276 s each on one H100.", "single point with r²SCAN, then the RPA, in our DFT code, 2 runs (181 atoms): 320 to 328 s each on one H100."]}